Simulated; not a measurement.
{"material": "Fm-3m Rh(100) on I4₁/a AgTcO₄(001)", "family": "metals on semiconductors and insulators", "design": {"substrate": "AgTcO4", "film": "Rh", "fit": 1}, "method": "One abrupt interface between two stoichiometric slabs in vacuum, at 0 K, with the film strained to the substrate. Indices are on the axes of each space group's standard setting. Each crystal was relaxed beforehand in r²SCAN+rVV10 in VASP. The learned potential PET-MAD ranked its faces and endings, and with D3 chose the arrangement, and but for magnetic metals and some other magnets set the film's thinning and inner displacements and each slab's far face, which DFT holds as they are. r²SCAN+rVV10 in our DFT code (PAW, 480 eV, dipole correction) relaxed up to 6 Å on each side of the interface, and the same atoms of each slab alone, for up to three pairs of endings. The values are those of the pair with the highest work of separation less the cost of its two cuts, which is the potential's less what the bare slabs gain in DFT. Band edges are those of the unstrained bulk crystals in HSE06, plus any spin–orbit shift from r²SCAN in VASP, lined up by the atoms' potentials in each slab's middle, and followed to the interface along any field there.", "check_against_measurements": {"summary": "The barriers were compared with published measurements on 249 pairs, whatever face was measured and with a pair's two barriers related by its measured gap, and were 0.45 eV off for electrons and 0.53 for holes (root mean square), with the largest misses on wide gaps. Their differences between two substrates under one metal beat predicting none, though for electrons only narrowly without the gaps of over 5 eV, but those between two metals on one substrate didn't: they were 0.44 eV off against 0.38, though 70% of those measured at 0.2 eV or more had the right sign. The works were compared with those of 62 pairs, mostly from liquid drops on ceramics or glass and then raised by 28% (the median by which the solid metals' calculated surface energies exceed their liquids' measured surface tensions), and were 0.76 J/m² too high on average, most of all on nitrides, SiC and diamond, and their differences were worse than predicting none (1.04 against 0.54 J/m²). The dipole is unchecked. Where two metals' barriers were calculated to differ by 0.65 eV or more, the measured difference was typically a third of that, so a ranking of metals is the calculation's, and may not hold in real contacts. The 25 electron barriers that were calculated at 0.6 eV or less, with 1.5 eV or more for holes, were 0.5 eV too low on average. About a fifth of the library was added after this comparison: most of its magnets, ordered alloys and semimetals, every crystal of over 24 atoms, and those with Pr, Nd or a noble gas. Eleven electron barriers with those metals, seven of them Cr's, were then 0.77 eV off, or 0.43 without Cr on BN, which was 2.2 eV too low. Three more were stopped unfinished.", "properties": {"electron barrier": {"bar": "missed, with an error in a change of substrate of 0.63 eV, against a bar of 0.40 and 1.31 for predicting no change", "least_change_taken_as_resolved": "0.65 eV"}, "hole barrier": {"bar": "missed, with an error in a change of substrate of 0.80 eV, against a bar of 0.40 and 1.71 for predicting no change", "least_change_taken_as_resolved": "0.8 eV"}}, "failed": {"a barrier's change between two metals on one substrate": "an error of 0.44 eV, against a bar of 0.40 and 0.38 for predicting no change", "work of separation": "an error in a change of 1.04 J/m², against a bar of 0.45 and 0.54 for predicting no change"}}, "known_limit": "Against measurements of liquid metals on crystals with a gap, this method's works of separation did worse than predicting no change. They are those of ideal, clean faces, and can be many times the measured ones, above all on diamond, SiC and nitrides. Our DFT code often warns that a k-mesh, which is shifted off Γ, lacks the crystal's symmetry. For 107 bulk crystals with that warning, the HSE06 gaps were within 0.1 eV of VASP's. Its effect on the slabs is untested.", "warnings": ["Nothing tests how far the two crystals would react in time, or whether this interface could be grown. Other faces, endings or oxygen contents can give very different values."], "caution": "Some of these results are doubtful; see the notes after them.", "substrate": {"formula": "AgTcO4", "space_group": "I4_1/a", "lattice_lengths_A": [5.227, 5.227, 11.446], "face": "(001)", "cells_in_the_ending": 1, "outer_planes_before_relaxing": "O₂, AgTc at 1.0 Å, O₂ at 1.9 Å, O₂ at 2.9 Å", "on_the_relaxed_bare_face": "each element's outermost atom lies at a depth of 0.0 Å for O, 1.0 Å for Tc and 1.1 Å for Ag", "hse06_gap_eV": 2.52, "r2scan_rvv10_gap_without_spin_orbit_coupling_eV": 1.58, "spin_orbit_coupling_included": true, "bare_ionisation_energy_eV": 7.94, "bare_electron_affinity_eV": 5.42}, "film": {"formula": "Rh", "space_group": "Fm-3m", "lattice_lengths_A": [3.795, 3.795, 3.795], "face": "(100)", "cells_in_the_ending": 1, "outer_planes_before_relaxing": "Rh, Rh at 1.9 Å", "note": "The lattice lengths are the unstrained crystal's, and the bare levels the strained film's.", "bare_work_function_eV": 5.2}, "fit": "4 cells of Rh(100) on 1 of AgTcO₄(001), with [01-1] along [100], in 27.3 Å² and 76 atoms; the film is strained by −2.6% and −2.6% in the plane and +2.3% along its normal", "values": {"electron_barrier_eV": 0.22, "hole_barrier_eV": 2.29, "work_of_separation_J_per_m2": 1.58, "shortest_distance_across_A": 2.0, "interface_dipole_eV": -0.44}, "standard_errors": {"electron_barrier_eV": 0.2, "hole_barrier_eV": 0.2, "interface_dipole_eV": 0.2}, "definitions": {"electron_barrier_eV": "The substrate's conduction edge less the Fermi level.", "hole_barrier_eV": "The Fermi level less the substrate's valence edge.", "work_of_separation_J_per_m2": "The energy to part the interface into two relaxed slabs, with the film still strained.", "shortest_distance_across_A": "The shortest distance between an atom of the substrate and one of the film.", "interface_dipole_eV": "How far joining raises the film's levels against the substrate's, from where a common vacuum level puts them.", "standard_errors": "Rough allowances for tied endings, a field in a slab, charge in r²SCAN's bands or a semimetal's gap on the k-mesh. They aren't statistical, and leave out the method's own error."}, "search": ["the learned potential PET-MAD, with D3's dispersion, relaxed 32 placings, and has a work of separation of 1.62 J/m² for this one", "AgTcO₄ ends, before relaxing and in one cell of its face, in O₂, AgTc at 1.0 Å, O₂ at 1.9 Å, O₂ at 2.9 Å"], "other_endings": [], "bonding": "shortest distance across 2.00 Å (Rh–O, the film's atom first); contacts within 1.17 times their covalent radii and 0.7 Å of both atoms' shortest: Rh–O 11.0 per nm² at 2.00–2.09 Å, Rh–Ag 3.7 per nm² at 2.91 Å", "structure": {"cell_A": [[5.227, 0.0, 0.0], [0.0, 5.227, 0.0], [0.0, 0.0, 50.4]], "symbols": "O O Ag Tc O O O O Ag Tc O O O O Ag Tc O O O O Ag Tc O O O O Ag Tc O O O O Ag Tc O O O O Ag Tc O O O O Ag Tc O O Rh Rh Rh Rh Rh Rh Rh Rh Rh Rh Rh Rh Rh Rh Rh Rh Rh Rh Rh Rh Rh Rh Rh Rh Rh Rh Rh Rh", "substrate_atoms": 48, "positions_from_the_learned_potential_A": [[3.76, 0.84, 7.46], [1.46, 4.39, 7.46], [5.22, 2.61, 8.54], [2.61, 5.23, 8.41], [1.78, 1.2, 9.35], [3.44, 4.03, 9.36], [0.77, 4.01, 10.44], [4.45, 1.23, 10.44], [2.61, 2.61, 11.32], [5.23, 0.0, 11.38], [4.01, 4.47, 12.34], [1.22, 0.76, 12.34], [1.23, 3.34, 13.33], [4.0, 1.88, 13.33], [2.61, 0.0, 14.3], [0.0, 2.61, 14.3], [4.5, 3.84, 15.26], [0.73, 1.39, 15.26], [3.34, 1.39, 16.19], [1.88, 3.84, 16.19], [0.0, 0.0, 17.16], [2.61, 2.61, 17.16], [1.39, 1.88, 18.12], [3.84, 3.34, 18.12], [3.84, 0.73, 19.05], [1.39, 4.5, 19.05], [0.0, 2.61, 20.02], [2.61, 0.0, 20.02], [1.88, 1.23, 20.98], [3.34, 4.0, 20.98], [0.73, 4.0, 21.91], [4.5, 1.23, 21.91], [2.61, 2.61, 22.88], [0.0, 0.0, 22.88], [4.0, 4.5, 23.85], [1.23, 0.73, 23.85], [1.2, 3.36, 24.88], [4.02, 1.84, 24.86], [2.58, 0.14, 25.75], [5.19, 2.65, 25.84], [4.34, 3.85, 26.77], [0.69, 1.5, 26.9], [3.3, 1.52, 27.85], [1.85, 4.18, 27.61], [0.45, 0.38, 29.13], [2.9, 3.08, 28.47], [1.79, 2.74, 29.89], [4.22, 3.79, 29.45], [1.72, 4.11, 42.94], [0.41, 0.19, 41.07], [4.33, 1.5, 39.14], [0.4, 0.19, 37.2], [4.33, 1.49, 35.27], [0.42, 0.18, 33.32], [4.34, 1.49, 31.47], [4.33, 4.11, 42.94], [3.02, 0.19, 41.07], [1.71, 1.5, 39.14], [3.02, 0.19, 37.2], [1.72, 1.5, 35.27], [3.02, 0.18, 33.32], [1.73, 1.44, 31.42], [1.72, 1.49, 42.94], [0.41, 2.8, 41.07], [4.33, 4.11, 39.14], [0.4, 2.8, 37.2], [4.32, 4.1, 35.28], [0.4, 2.8, 33.35], [4.32, 4.12, 31.42], [4.33, 1.49, 42.94], [3.02, 2.8, 41.07], [1.71, 4.11, 39.14], [3.02, 2.8, 37.2], [1.71, 4.12, 35.26], [3.02, 2.8, 33.34], [1.7, 4.12, 31.42]], "relaxed_positions_A": [[3.76, 0.84, 7.46], [1.46, 4.39, 7.46], [5.22, 2.61, 8.54], [2.61, 5.23, 8.41], [1.78, 1.2, 9.35], [3.44, 4.03, 9.36], [0.77, 4.01, 10.44], [4.45, 1.23, 10.44], [2.61, 2.61, 11.32], [5.23, 0.0, 11.38], [4.01, 4.47, 12.34], [1.22, 0.76, 12.34], [1.23, 3.34, 13.33], [4.0, 1.88, 13.33], [2.61, 0.0, 14.3], [0.0, 2.61, 14.3], [4.5, 3.84, 15.26], [0.73, 1.39, 15.26], [3.34, 1.39, 16.19], [1.88, 3.84, 16.19], [0.0, 0.0, 17.16], [2.61, 2.61, 17.16], [1.39, 1.88, 18.12], [3.84, 3.34, 18.12], [3.84, 0.73, 19.05], [1.39, 4.5, 19.05], [0.0, 2.61, 20.02], [2.61, 0.0, 20.02], [1.88, 1.23, 20.98], [3.34, 4.0, 20.98], [0.73, 4.0, 21.91], [4.5, 1.23, 21.91], [2.61, 2.61, 22.88], [0.0, 0.0, 22.88], [4.0, 4.5, 23.85], [1.23, 0.73, 23.85], [1.19, 3.37, 24.84], [4.02, 1.84, 24.79], [2.59, 0.14, 25.72], [5.19, 2.64, 25.78], [4.32, 3.83, 26.72], [0.71, 1.49, 26.82], [3.34, 1.51, 27.76], [1.86, 4.21, 27.59], [0.49, 0.37, 29.02], [2.93, 3.07, 28.38], [1.77, 2.67, 29.75], [4.29, 3.74, 29.35], [1.75, 4.05, 42.85], [0.44, 0.13, 40.97], [4.36, 1.44, 39.04], [0.44, 0.13, 37.1], [4.36, 1.43, 35.17], [0.44, 0.14, 33.24], [4.37, 1.43, 31.38], [4.37, 4.05, 42.85], [3.06, 0.13, 40.97], [1.75, 1.44, 39.04], [3.05, 0.13, 37.1], [1.75, 1.44, 35.17], [3.05, 0.11, 33.22], [1.77, 1.4, 31.32], [1.75, 1.44, 42.85], [0.44, 2.75, 40.97], [4.36, 4.05, 39.04], [0.44, 2.75, 37.1], [4.36, 4.04, 35.17], [0.44, 2.75, 33.25], [4.35, 4.05, 31.32], [4.37, 1.44, 42.85], [3.06, 2.75, 40.97], [1.75, 4.05, 39.04], [3.05, 2.75, 37.1], [1.75, 4.06, 35.16], [3.06, 2.73, 33.25], [1.74, 4.09, 31.29]], "largest_force_eV_per_A": 0.047}, "notes_on_the_results": {"warnings": ["The Fermi level has reached r²SCAN's own conduction band, whose carriers hold it back, so the barriers are less sure. The edges are read just behind the relaxed atoms."]}, "run_times": ["structure search with the learned potential PET-MAD and D3 (76 atoms): 222 s on 16 vCPUs (AMD EPYC).", "r²SCAN+rVV10 potentials and edges of a bulk crystal in our DFT code (12 atoms): 7 s on 16 vCPUs (AMD EPYC).", "HSE06 band edges of a bulk crystal in our DFT code (12 atoms): 22 s on 16 vCPUs (Intel Xeon).", "r²SCAN+rVV10 relaxation of a slab in our DFT code, 3 runs (28 to 76 atoms): 30 to 464 s each on 16 vCPUs (AMD EPYC, Intel Xeon).", "r²SCAN+rVV10 single point of a slab in our DFT code, 3 runs (28 to 76 atoms): 40 to 118 s each on 16 vCPUs (AMD EPYC)."]}